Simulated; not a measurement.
{"reaction": "Pt(CH3)2(CO)2 + SiHCl → Pt(SiHClCH3)(CH3)(CO)2", "what": "Insertion in the gas: SiHCl inserts into the Pt–CH3 bond.", "about": "One reaction of two uncharged molecules in the gas. The first is a precursor for atomic layer or chemical vapour deposition, a fragment of one or the product of its earlier exchanges, and the other a co-reactant, etchant, by-product or radical that it may meet. Such reactions run where doses overlap, and are only analogues of those on a surface. The reaction was listed by rule, so the same pair may react faster in another way, and its molecules may never have been made. Each is taken as a monomer, though some, such as BH3 and many of Al's, dimerise. Formulas show which atoms are joined, and no multiple bonds.", "method": {"program": "PySCF 2.15.1, in Gaussian basis sets with density fitting. Elements beyond Kr have scalar-relativistic core potentials, and lighter ones no relativity.", "search": "The learned potential OrbMol-v2 searched each molecule's shapes, conformers and spins. It sought the path from random guesses with the bonds half made, and by drawing the free molecules together, and followed each saddle down on both sides. Isomers of one complex are taken to interconvert freely.", "structures": "The lowest few forms of each molecule and the lowest path's saddles were relaxed in ωB97X-D3(BJ), in def2-TZVP with def2-SVP on C and H. So were that path's intermediates, and the reactants' complex and the deepest one where the potential binds them by over 34 kJ/mol, in one whole spin. That functional also gave the harmonic vibrations (by finite differences), the dipoles, the Mayer bond orders and the Hirshfeld charges, whose free atoms are spherical, spin-restricted Hartree–Fock ones.", "energies": "Single points on those structures in def2-TZVPD, with no counterpoise correction. ωB97M-V is the main method, and each molecule has the spin that is lowest in it. Open shells are unrestricted, and so is a singlet saddle, pair's complex or molecule with a partly filled d shell, where ωB97X-D3(BJ) finds that lower. Those states were tested for stability only in that functional, from which the others start. The d⁰ molecules of Cr, Ru and Os were tested too, unless a doubt says otherwise, but are taken as open shells only where all four functionals prefer that by 8 kJ/mol or more, since exact exchange favours it. Other singlet molecules are restricted and untested. r²SCAN has no exact exchange, and usually puts barriers too low. Spin–orbit coupling is left out, but for the levels of free O, OH and halogen atoms, which are from separate first-order PBE0 runs in our DFT code.", "CCSD(T)": "On restricted Hartree–Fock orbitals with a frozen core, in def2-TZVPP, plus MP2's change on going to def2-QZVPP. It isn't extrapolated to a complete basis. Transition metals' outer s and p shells, and the d shells of Ga to Br and In to I, are correlated in these valence bases with no counterpoise correction, which overbinds their saddles and complexes (by up to 26 kJ/mol, or 39%, in a few tests in MP2).", "thermal_terms": "Ideal gases at 1 bar, of rigid rotors with unscaled harmonic vibrations, each in one conformer. The entropy of modes under about 100 cm⁻¹ is damped by Grimme's formula. All the methods share these terms.", "rates": "Transition-state theory from the free reactants over each saddle, with Eckart's tunnelling. That is in series with their meeting, as hard spheres 5 Å across, and with the products' parting, by detailed balance with such a meeting (or for a single product, with its falling apart at kT/h). They're forward rates, in the limit of high pressure, with any complex in a steady state. An error of 10 kJ/mol changes one eightfold at 300 °C. The shared entropies' error can be tenfold too, and isn't in the spread."}, "known_errors": ["Against measurements on small molecules, ωB97M-V missed three of our five marks. Its reaction enthalpies are off by 7 kJ/mol on average (8%) in 27 cases with no transition metal, which passed, and by 20 (24%) in 14 with one, which missed. Its 16 rates of abstraction are off threefold on average, which passed. Its 12 other rates are off twentyfold, and their changes between like cases by 106%, which missed. The worst are its only two of transition metals: Ti(NMe2)4 with NH3 is ten million times too slow, for no known reason, and Fe(CO)4 with H2, which changes spin, 20,000 times too fast. Its 20 activation energies are off by 7 kJ/mol (42%), which missed. In that order CCSD(T), which lacks that Ti case, is off by 6%, 16%, elevenfold, eightfold and 21%. Four more cases have no calculated rate. Nearly all the rates are of silanes and germanes, and none is of Mo, W, Ru, Rh or Ir, nor of an exchange between centres, a silylation, an addition to an oxo or a transfer of O.", "In 47 random cases with a rate, most of them small, a separate search from other random starts gave one over ten times higher in 1 (2%), by 300,000 times, and over ten times lower in 2.", "DFT refines only the potential's lowest saddle for a stage, unless that fails. "], "molecules": {"Pt(CH3)2(CO)2": {"spin": "singlet", "reacting_bonds": ["Pt–C 2.09 Å, order 0.88"], "charges_e": ["Pt +0.27"], "dipole_D": 1.46, "symmetry_number": 2}, "SiHCl": {"spin": "singlet", "dipole_D": 1.05, "symmetry_number": 1}, "Pt(SiHClCH3)(CH3)(CO)2": {"spin": "singlet", "reacting_bonds": ["Pt–Si 2.35 Å, order 0.83", "Si–C 1.87 Å, order 1.13"], "charges_e": ["Pt +0.18", "Si +0.20"], "dipole_D": 3.52, "symmetry_number": 1}}, "the_parted_bond_in_the_product": "Pt–C 3.51 Å, order 0.00", "reaction_enthalpy_at_298_K_kJ_mol": {"ωB97M-V": -288.3, "PW6B95-D3(BJ)": -290.0, "PBE0-D3(BJ)": -300.9, "r²SCAN-D4": -299.2, "CCSD(T)": -285.1, "range": "15.8 kJ/mol, 5% of their mean size", "signs": "agree"}, "of_which_zero_point_kJ_mol": 10.7, "reaction_entropy_at_298_K_J_mol_K": -174.9, "ωB97M-V_reaction_free_energy_at_1_bar_kJ_mol": {"100 °C": -222.7, "200 °C": -204.8, "300 °C": -187.0, "400 °C": -169.4}, "paths": [{"whole_spin": "singlet", "tries": 128, "path": "The lowest that one search found. A lower one may exist.", "another_search": "Those tries were in two searches, and the other's path is 1.9 powers of ten slower at 300 °C in ωB97M-V.", "stages": [{"no_barrier": "On the potential the free reactants can fall together into the product with no barrier. ωB97X-D3(BJ) single points at 23 places on that approach, from +2 to -333 kJ/mol over those molecules in their lowest spins, show none over 4 kJ/mol, though one between two of them wouldn't show, and that functional and basis tend to bind more than ωB97M-V does."}], "lowest_complexes_found": [{"what": "the reactants' complex", "enthalpy_over_the_free_reactants_at_298_K_kJ_mol": {"ωB97M-V": -58.2, "PW6B95-D3(BJ)": -71.5, "PBE0-D3(BJ)": -78.6, "r²SCAN-D4": -84.5, "range": "26.3 kJ/mol, 36% of their mean size", "signs": "agree"}, "entropy_at_298_K_J_mol_K": -168.9, "parting": ["Pt–C 2.08 Å, order 0.88"], "forming": ["Pt–Si 2.48 Å, order 0.59", "Si–C 3.04 Å, order 0.09"], "charge_on_the_first_reactants_atoms_e": 0.21}]}], "rates": {"caution": "Some of these results are doubtful; see the notes after them.", "no_saddle": "The methods enter only by the reaction's free energy, so their agreement says nothing of the rate's error.", "°C": [100, 200, 300, 400], "log10_rate_constant_cm3_per_molecule_and_s": {"hard spheres": [-9.5, -9.5, -9.4, -9.4]}, "ωB97M-V_log10_chance_per_collision": [0.0, 0.0, 0.0, 0.0], "ωB97M-V_limited_at_300_°C_by": "the reactants' meeting, so this is only a ceiling, and the need to line up can make the real rate far lower", "notes_on_the_results": {"caution": ["The other search's path has a saddle, whose enthalpy in ωB97M-V is -51 kJ/mol over the free reactants, and gives a log10 rate constant of -11.3 at 300 °C. The path here may go through as narrow a pass, whose entropy its ceiling leaves out, so the real rate may be as low as that."]}}, "doubts": ["A single product has to lose its energy in collisions, so at a reactor's low pressure the rate can be far lower, or the product may fall apart in another way.", "Some of these results are doubtful; see the notes after them."], "notes_on_the_results": {"doubts": ["The other search's path has a saddle, whose enthalpy in ωB97M-V is -51 kJ/mol over the free reactants, and gives a log10 rate constant of -11.3 at 300 °C. The path here may go through as narrow a pass, whose entropy its ceiling leaves out, so the real rate may be as low as that."]}, "run_times": ["search over shapes, conformers and spins, with the learned potential OrbMol-v2, 3 runs (3 to 16 atoms): 14 to 50 s each on 4 vCPUs (AMD EPYC, Intel Xeon).", "ωB97X-D3(BJ) relaxations and vibrations, and single points in four functionals, in PySCF, 2 runs (13 to 16 atoms): 477 to 1,955 s each on 8 vCPUs (AMD EPYC).", "ωB97X-D3(BJ) relaxations and vibrations, and single points in four functionals, in PySCF (3 atoms): 33 s on 4 vCPUs (AMD EPYC).", "search for a reaction's path, with the learned potential OrbMol-v2, 2 runs (16 atoms): 508 to 514 s each on 16 vCPUs (AMD EPYC).", "ωB97X-D3(BJ) saddle search and vibrations, and single points in four functionals, in PySCF (16 atoms): 2,685 s on 8 vCPUs (AMD EPYC).", "ωB97X-D3(BJ) relaxation of a complex, its vibrations, and single points in four functionals, in PySCF, 2 runs (16 atoms): 1,126 to 1,810 s each on 8 vCPUs (AMD EPYC).", "CCSD(T) in a triple-zeta basis, and MP2 in that and a quadruple-zeta one, in PySCF, 2 runs (16 atoms): 5,084 to 8,542 s each on 32 vCPUs (AMD EPYC).", "ωB97X-D3(BJ) single points along a path, in PySCF (16 atoms): 591 s on 8 vCPUs (AMD EPYC).", "CCSD(T) in a triple-zeta basis, and MP2 in that and a quadruple-zeta one, in PySCF (13 atoms): 2,012 s on 16 vCPUs (Intel Xeon).", "CCSD(T) in a triple-zeta basis, and MP2 in that and a quadruple-zeta one, in PySCF (3 atoms): 40 s on 4 vCPUs (AMD EPYC)."]}